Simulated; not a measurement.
{"series": "Interstitials diffusing along the Σ5 (210)[001] symmetric tilt boundary of NiAl (CsCl type)", "what_changes": "the moving element", "about": "These values are gathered from the members' own records, and the series may have further members that aren't given here. A pair of members is compared in the methods that have both. The methods disagree on it if two put it in opposite orders, each by more than any stated margin, and it's otherwise too close to tell if one is within that margin. Signs are counted likewise. A percentage is null where the mean size is within the margin. Agreement between methods doesn't show that they're right.", "quantities": [{"quantity": "migration barrier in the easiest direction, in eV", "methods_and_checks": ["r²SCAN forms and saddles in the DFT code, from a learned potential's search, with the other methods as single points on those structures, scaled to their own lattices. They're at 0 K, with one defect in a small periodic cell. Each migration barrier counts from the lowest state in its own cell, so a boundary that binds the mover can have a higher one than the crystal and still carry more. A migration barrier leaves out the cost of forming the defect. Antisites weren't sought beside a guest, while one of the host's own defects stands for any small group that was found with that atom less or more. Too few measurements could be compared to pass or fail our migration barriers in conducting compounds. The mean error of r²SCAN was 1.56 eV for 3 loosely measured activation energies of guests in films of TiN (205% of their size, with all of ours too high). Such measurements disagree widely, and a film may have open gaps between its grains."], "members": [{"member": "H as an interstitial", "r²SCAN": 0.41, "PBEsol": 0.4, "RPBE": 0.38}, {"member": "B as an interstitial", "r²SCAN": 1.59, "PBEsol": 1.53, "RPBE": 1.37}, {"member": "C as an interstitial", "r²SCAN": 1.2, "PBEsol": 1.18, "RPBE": 0.95}, {"member": "N as an interstitial", "r²SCAN": 0.78, "PBEsol": 0.67, "RPBE": 0.63}, {"member": "O as an interstitial", "r²SCAN": 0.38, "PBEsol": 0.28, "RPBE": 0.35}, {"member": "F as an interstitial", "r²SCAN": 0.13, "PBEsol": 0.11, "RPBE": 0.1}, {"member": "the Al interstitial", "note": "In the perfect crystal its lowest form is Al on Ni and what that has displaced, which in r²SCAN is 0.22 eV under the lowest listed one with no antisite.", "r²SCAN": 0.92, "PBEsol": 0.96, "RPBE": 0.83}, {"member": "the Ni interstitial", "r²SCAN": 0.5, "PBEsol": 0.48, "RPBE": 0.41}], "agreement": {"margin": 0.05, "all methods": {"on_each_member's_sign": {"agree": 8, "disagree": 0}, "on_each_pair's_order": {"agree": 26, "disagree": 0, "too_close_to_tell": 2}}, "PBEsol against r²SCAN": {"on_each_member's_sign": {"agree": 8, "disagree": 0}, "on_each_pair's_order": {"agree": 27, "disagree": 0, "too_close_to_tell": 1}, "mean_difference": -0.0375, "mean_absolute_difference_as_percent_of_the_mean_size": 6.4, "mean_absolute_difference_in_changes_between_members_as_percent_of_their_mean_size": 10.0}, "RPBE against r²SCAN": {"on_each_member's_sign": {"agree": 8, "disagree": 0}, "on_each_pair's_order": {"agree": 26, "disagree": 0, "too_close_to_tell": 2}, "mean_difference": -0.111, "mean_absolute_difference_as_percent_of_the_mean_size": 15.1, "mean_absolute_difference_in_changes_between_members_as_percent_of_their_mean_size": 17.7}}}, {"quantity": "segregation energy of the lowest state, in eV (negative where it's bound)", "methods_and_checks": ["r²SCAN forms and saddles in the DFT code, from a learned potential's search, with the other methods as single points on those structures, scaled to their own lattices. They're at 0 K, with one defect in a small periodic cell. Each migration barrier counts from the lowest state in its own cell, so a boundary that binds the mover can have a higher one than the crystal and still carry more. A migration barrier leaves out the cost of forming the defect. Antisites weren't sought beside a guest, while one of the host's own defects stands for any small group that was found with that atom less or more. Too few measurements could be compared to pass or fail our migration barriers in conducting compounds. The mean error of r²SCAN was 1.56 eV for 3 loosely measured activation energies of guests in films of TiN (205% of their size, with all of ours too high). Such measurements disagree widely, and a film may have open gaps between its grains."], "members": [{"member": "H as an interstitial", "r²SCAN": -0.69, "PBEsol": -0.66, "RPBE": -0.62}, {"member": "B as an interstitial", "r²SCAN": -3.27, "PBEsol": -3.13, "RPBE": -2.82}, {"member": "C as an interstitial", "r²SCAN": -1.97, "PBEsol": -1.86, "RPBE": -1.57}, {"member": "N as an interstitial", "r²SCAN": -1.75, "PBEsol": -1.58, "RPBE": -1.63}, {"member": "O as an interstitial", "r²SCAN": -2.22, "PBEsol": -2.08, "RPBE": -2.01}, {"member": "F as an interstitial", "r²SCAN": -2.04, "PBEsol": -2.04, "RPBE": -1.9}, {"member": "the Al interstitial", "note": "In the perfect crystal its lowest form is Al on Ni and what that has displaced, which in r²SCAN is 0.22 eV under the lowest listed one with no antisite. For the Al interstitial, in the perfect crystal: its lowest form has an atom on another element's site, and might come apart.", "r²SCAN": -3.92, "PBEsol": -3.84, "RPBE": -3.56}, {"member": "the Ni interstitial", "r²SCAN": -3.01, "PBEsol": -2.9, "RPBE": -2.74}], "agreement": {"margin": 0.05, "all methods": {"on_each_member's_sign": {"agree": 8, "disagree": 0}, "on_each_pair's_order": {"agree": 26, "disagree": 1, "too_close_to_tell": 1}}, "PBEsol against r²SCAN": {"on_each_member's_sign": {"agree": 8, "disagree": 0}, "on_each_pair's_order": {"agree": 27, "disagree": 0, "too_close_to_tell": 1}, "mean_difference": 0.0975, "mean_absolute_difference_as_percent_of_the_mean_size": 4.1, "mean_absolute_difference_in_changes_between_members_as_percent_of_their_mean_size": 5.7}, "RPBE against r²SCAN": {"on_each_member's_sign": {"agree": 8, "disagree": 0}, "on_each_pair's_order": {"agree": 27, "disagree": 1}, "mean_difference": 0.253, "mean_absolute_difference_as_percent_of_the_mean_size": 10.7, "mean_absolute_difference_in_changes_between_members_as_percent_of_their_mean_size": 14.3}}}, {"quantity": "migration barrier in the easiest direction less the perfect crystal's, in eV", "methods_and_checks": ["r²SCAN forms and saddles in the DFT code, from a learned potential's search, with the other methods as single points on those structures, scaled to their own lattices. They're at 0 K, with one defect in a small periodic cell. Each migration barrier counts from the lowest state in its own cell, so a boundary that binds the mover can have a higher one than the crystal and still carry more. A migration barrier leaves out the cost of forming the defect. Antisites weren't sought beside a guest, while one of the host's own defects stands for any small group that was found with that atom less or more. Too few measurements could be compared to pass or fail our migration barriers in conducting compounds. The mean error of r²SCAN was 1.56 eV for 3 loosely measured activation energies of guests in films of TiN (205% of their size, with all of ours too high). Such measurements disagree widely, and a film may have open gaps between its grains."], "members": [{"member": "H as an interstitial", "r²SCAN": -0.14, "PBEsol": -0.16, "RPBE": -0.11}, {"member": "B as an interstitial", "r²SCAN": 1.33, "PBEsol": 1.37, "RPBE": 1.19}, {"member": "C as an interstitial", "r²SCAN": 0.77, "PBEsol": 0.76, "RPBE": 0.54}, {"member": "N as an interstitial", "r²SCAN": 0.24, "PBEsol": 0.16, "RPBE": 0.23}, {"member": "O as an interstitial", "r²SCAN": 0.33, "PBEsol": 0.13, "RPBE": 0.26}, {"member": "F as an interstitial", "r²SCAN": -0.21, "PBEsol": -0.13, "RPBE": -0.2}, {"member": "the Al interstitial", "note": "In the perfect crystal its lowest form is Al on Ni and what that has displaced, which in r²SCAN is 0.22 eV under the lowest listed one with no antisite. For the Al interstitial, in the perfect crystal: its lowest form has an atom on another element's site, and might come apart.", "r²SCAN": 0.54, "PBEsol": 0.63, "RPBE": 0.54}, {"member": "the Ni interstitial", "r²SCAN": 0.28, "PBEsol": 0.28, "RPBE": 0.23}], "agreement": {"margin": 0.05, "all methods": {"on_each_member's_sign": {"agree": 8, "disagree": 0}, "on_each_pair's_order": {"agree": 23, "disagree": 0, "too_close_to_tell": 5}}, "PBEsol against r²SCAN": {"on_each_member's_sign": {"agree": 8, "disagree": 0}, "on_each_pair's_order": {"agree": 24, "disagree": 0, "too_close_to_tell": 4}, "mean_difference": -0.0125, "mean_absolute_difference_as_percent_of_the_mean_size": 13.5, "mean_absolute_difference_in_changes_between_members_as_percent_of_their_mean_size": 18.6}, "RPBE against r²SCAN": {"on_each_member's_sign": {"agree": 8, "disagree": 0}, "on_each_pair's_order": {"agree": 24, "disagree": 0, "too_close_to_tell": 4}, "mean_difference": -0.0575, "mean_absolute_difference_as_percent_of_the_mean_size": 14.1, "mean_absolute_difference_in_changes_between_members_as_percent_of_their_mean_size": 17.3}}}, {"quantity": "activation energy of that mover's dilute flux in the easiest direction less the perfect crystal's, in eV (with the segregation energy counted)", "methods_and_checks": ["r²SCAN forms and saddles in the DFT code, from a learned potential's search, with the other methods as single points on those structures, scaled to their own lattices. They're at 0 K, with one defect in a small periodic cell. Each migration barrier counts from the lowest state in its own cell, so a boundary that binds the mover can have a higher one than the crystal and still carry more. A migration barrier leaves out the cost of forming the defect. Antisites weren't sought beside a guest, while one of the host's own defects stands for any small group that was found with that atom less or more. Too few measurements could be compared to pass or fail our migration barriers in conducting compounds. The mean error of r²SCAN was 1.56 eV for 3 loosely measured activation energies of guests in films of TiN (205% of their size, with all of ours too high). Such measurements disagree widely, and a film may have open gaps between its grains."], "members": [{"member": "H as an interstitial", "r²SCAN": -0.83, "PBEsol": -0.82, "RPBE": -0.73}, {"member": "B as an interstitial", "r²SCAN": -1.94, "PBEsol": -1.76, "RPBE": -1.62}, {"member": "C as an interstitial", "r²SCAN": -1.2, "PBEsol": -1.1, "RPBE": -1.03}, {"member": "N as an interstitial", "r²SCAN": -1.51, "PBEsol": -1.42, "RPBE": -1.41}, {"member": "O as an interstitial", "r²SCAN": -1.89, "PBEsol": -1.95, "RPBE": -1.74}, {"member": "F as an interstitial", "r²SCAN": -2.25, "PBEsol": -2.18, "RPBE": -2.1}, {"member": "the Al interstitial", "note": "In the perfect crystal its lowest form is Al on Ni and what that has displaced, which in r²SCAN is 0.22 eV under the lowest listed one with no antisite. For the Al interstitial, in the perfect crystal: its lowest form has an atom on another element's site, and might come apart.", "r²SCAN": -3.37, "PBEsol": -3.21, "RPBE": -3.02}, {"member": "the Ni interstitial", "r²SCAN": -2.74, "PBEsol": -2.62, "RPBE": -2.51}], "agreement": {"margin": 0.05, "all methods": {"on_each_member's_sign": {"agree": 8, "disagree": 0}, "on_each_pair's_order": {"agree": 27, "disagree": 0, "too_close_to_tell": 1}}, "PBEsol against r²SCAN": {"on_each_member's_sign": {"agree": 8, "disagree": 0}, "on_each_pair's_order": {"agree": 27, "disagree": 0, "too_close_to_tell": 1}, "mean_difference": 0.0837, "mean_absolute_difference_as_percent_of_the_mean_size": 5.0, "mean_absolute_difference_in_changes_between_members_as_percent_of_their_mean_size": 9.3}, "RPBE against r²SCAN": {"on_each_member's_sign": {"agree": 8, "disagree": 0}, "on_each_pair's_order": {"agree": 27, "disagree": 0, "too_close_to_tell": 1}, "mean_difference": 0.196, "mean_absolute_difference_as_percent_of_the_mean_size": 10.0, "mean_absolute_difference_in_changes_between_members_as_percent_of_their_mean_size": 11.2}}}]}